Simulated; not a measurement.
{"material": "P6₃mc CdSe(10-10) on P3₁21 BaZnO₂(10-10)", "family": "junctions of semiconductors and insulators", "design": {"substrate": "BaZnO2", "film": "CdSe", "fit": 1}, "method": "One abrupt interface between two stoichiometric slabs in vacuum, at 0 K, with the film strained to the substrate. Indices are on the axes of each space group's standard setting. Each crystal was relaxed beforehand in r²SCAN+rVV10 in VASP. The learned potential PET-MAD ranked its faces and endings, and with D3 chose the arrangement, and but for magnetic metals and some other magnets set the film's thinning and inner displacements and each slab's far face, which DFT holds as they are. r²SCAN+rVV10 in our DFT code (PAW, 480 eV, dipole correction) relaxed up to 6 Å on each side of the interface, and the same atoms of each slab alone, for up to three pairs of endings. The values are those of the pair with the highest work of separation less the cost of its two cuts, which is the potential's less what the bare slabs gain in DFT. Band edges are those of the unstrained bulk crystals in HSE06, plus any spin–orbit shift from r²SCAN in VASP, lined up by the atoms' potentials in each slab's middle, and followed to the interface along any field there.", "check_against_measurements": {"summary": "The valence offsets were compared with published measurements on 103 pairs, whatever face was measured, and the conduction offsets on 40, many of them derived from measured gaps. They were 0.91 and 0.93 eV off (root mean square). Half of the valence offsets were within 0.38 eV, but 19 missed by over 1 eV, and the worst by 3.9 eV. Sorted afterwards, those with a face that is said to be made neutral by a partly filled plane, or with a warning of a field, did no better than predicting no change, and those with a gap of over 6 eV were about 1.2 eV off. The work and the dipole are unchecked. About a fifth of the library was added after this comparison: most of its magnets, ordered alloys and semimetals, every crystal of over 24 atoms, and those with Pr, Nd or a noble gas.", "properties": {"valence offset": {"bar": "missed, with a mean error in a change of 0.92 eV, against a bar of 0.35 and 1.76 for predicting no change", "least_change_taken_as_resolved": "0.95 eV"}, "conduction offset": {"bar": "missed, with a mean error in a change of 0.70 eV, against a bar of 0.35 and 1.42 for predicting no change", "least_change_taken_as_resolved": "0.95 eV"}}}, "warnings": ["Nothing tests how far the two crystals would react in time, or whether this interface could be grown. Other faces, endings or oxygen contents can give very different values."], "substrate": {"formula": "BaZnO2", "space_group": "P3_121", "lattice_lengths_A": [5.863, 5.863, 6.701], "face": "(10-10)", "cells_in_the_ending": 1, "outer_planes_before_relaxing": "ZnO, ZnO at 0.8 Å, BaO at 1.3 Å, O at 2.3 Å", "on_the_relaxed_bare_face": "each element's outermost atom lies at a depth of 0.0 Å for O, 0.3 Å for Zn and 1.1 Å for Ba", "hse06_gap_eV": 3.98, "r2scan_rvv10_gap_without_spin_orbit_coupling_eV": 2.82, "spin_orbit_coupling_included": true, "bare_ionisation_energy_eV": 6.23, "bare_electron_affinity_eV": 2.25}, "film": {"formula": "CdSe", "space_group": "P6_3mc", "lattice_lengths_A": [4.328, 4.328, 7.049], "face": "(10-10)", "cells_in_the_ending": 1, "outer_planes_before_relaxing": "CdSe, CdSe at 1.2 Å", "on_the_relaxed_bare_face": "each element's outermost atom lies at a depth of 0.0 Å for Se and 0.9 Å for Cd", "note": "The lattice lengths are the unstrained crystal's, and the bare levels the strained film's.", "hse06_gap_eV": 1.46, "r2scan_rvv10_gap_without_spin_orbit_coupling_eV": 1.08, "spin_orbit_coupling_included": true, "bare_ionisation_energy_eV": 6.2, "bare_electron_affinity_eV": 4.74}, "fit": "4 cells of CdSe(10-10) on 3 of BaZnO₂(10-10), with [0001] along [0001], in 117.9 Å² and 240 atoms; the film is strained by +1.6% and −4.9% in the plane and +1.7% along its normal", "values": {"valence_offset_eV": 1.13, "conduction_offset_eV": -1.39, "work_of_separation_J_per_m2": 0.98, "shortest_distance_across_A": 2.2, "interface_dipole_eV": 1.1, "alignment": "straddling (type I), with the lower conduction edge in CdSe and the higher valence edge in CdSe"}, "standard_errors": {}, "definitions": {"valence_offset_eV": "The film's valence edge less the substrate's.", "conduction_offset_eV": "The film's conduction edge less the substrate's.", "work_of_separation_J_per_m2": "The energy to part the interface into two relaxed slabs, with the film still strained.", "shortest_distance_across_A": "The shortest distance between an atom of the substrate and one of the film.", "interface_dipole_eV": "How far joining raises the film's levels against the substrate's, from where a common vacuum level puts them."}, "search": ["the learned potential PET-MAD, with D3's dispersion, relaxed 48 placings of 3 pairs of endings, and has a work of separation of 1.02 J/m² for this one", "BaZnO₂ ends, before relaxing and in one cell of its face, in ZnO, ZnO at 0.8 Å, BaO at 1.3 Å, O at 2.3 Å", "CdSe ends, before relaxing and in one cell of its face, in CdSe, CdSe at 1.2 Å"], "other_endings": ["in the same DFT with BaZnO₂ ending in O, BaZn at 0.6 Å, O at 1.3 Å, BaO at 2.3 Å, which ranks 0.10 J/m² behind: valence offset +0.22 eV, conduction offset −2.31 eV, dipole +1.05 eV and work of separation 0.91 J/m², with a bare ionisation energy of 5.36 eV for BaZnO₂ and Cd–O nearest across (its joined cell's furthest atom, of Cd, moved 0.97 Å)", "in the same DFT with BaZnO₂ ending in BaO, O at 1.1 Å, BaZn at 1.8 Å, O at 2.4 Å, which ranks 0.31 J/m² behind: valence offset −0.38 eV, conduction offset −2.90 eV, dipole +1.69 eV and work of separation 0.67 J/m², with a bare ionisation energy of 4.13 eV for BaZnO₂ and Cd–O nearest across (its joined cell's furthest atom, of Cd, moved 1.59 Å; less sure, for a rearranged joined cell)"], "bonding": "shortest distance across 2.20 Å (Cd–O, the film's atom first); contacts within 1.17 times their covalent radii and 0.7 Å of both atoms' shortest: Cd–O 4.2 per nm² at 2.20–2.34 Å, Se–Zn 1.7 per nm² at 2.44–2.75 Å, Cd–Zn 1.7 per nm² at 2.78–2.84 Å, Se–Ba 2.5 per nm² at 3.25–3.27 Å", "structure": {"cell_A": [[0.0, 6.701, 0.0], [-17.588, 0.0, 0.0], [0.0, 0.0, 56.0]], "symbols": "Ba O O Ba Zn O O Ba Zn O O Zn Ba O O Ba Zn O O Ba Zn O O Zn Ba O O Ba Zn O O Ba Zn O O Zn Ba O O Ba Zn O O Ba Zn O O Zn Ba O O Ba Zn O O Ba Zn O O Zn Ba O O Ba Zn O O Ba Zn O O Zn Ba O O Ba Zn O O Ba Zn O O Zn Ba O O Ba Zn O O Ba Zn O O Zn Ba O O Ba Zn O O Ba Zn O O Zn Ba O O Ba Zn O O Ba Zn O O Zn Ba O O Ba Zn O O Ba Zn O O Zn Ba O O Ba Zn O O Ba Zn O O Zn Cd Se Cd Se Cd Se Cd Se Cd Se Cd Se Cd Se Cd Se Cd Se Cd Se Cd Se Cd Se Cd Se Cd Se Cd Se Cd Se Cd Se Cd Se Cd Se Cd Se Cd Se Cd Se Cd Se Cd Se Cd Se Cd Se Cd Se Cd Se Cd Se Cd Se Cd Se Cd Se Cd Se Cd Se Cd Se Cd Se Cd Se Cd Se Cd Se Cd Se Cd Se Cd Se Cd Se Cd Se Cd Se Cd Se Cd Se Cd Se", "substrate_atoms": 144, "positions_from_the_learned_potential_A": [[-10.75, 6.28, 7.05], [-7.2, 0.01, 7.53], [-9.62, 4.28, 8.03], [-7.98, 2.22, 8.67], [-8.24, 5.58, 8.63], [-9.69, 0.32, 9.25], [-7.49, 4.76, 10.21], [-10.69, 4.46, 10.43], [-10.54, 1.11, 10.77], [-6.38, 1.98, 10.79], [-9.29, 2.49, 11.57], [-7.57, 3.36, 11.63], [-7.78, 0.01, 11.99], [-10.41, 6.44, 12.24], [-6.68, 4.19, 13.11], [-10.82, 2.23, 13.74], [-11.22, 5.58, 13.74], [-6.68, 0.28, 14.38], [-10.4, 4.75, 15.26], [-7.78, 4.47, 15.5], [-7.58, 1.12, 15.85], [-9.3, 1.96, 15.89], [-6.37, 2.51, 16.67], [-10.51, 3.35, 16.72], [-10.71, 0.0, 17.06], [-7.47, 6.42, 17.31], [-9.61, 4.19, 18.19], [-7.89, 2.23, 18.82], [-8.29, 5.58, 18.82], [-9.61, 0.28, 19.45], [-7.47, 4.75, 20.33], [-10.71, 4.47, 20.58], [-10.51, 1.12, 20.93], [-6.37, 1.96, 20.97], [-9.28, 2.5, 21.71], [-7.57, 3.34, 21.81], [-7.82, 6.65, 22.16], [-10.5, 6.47, 22.35], [-6.64, 4.19, 23.25], [-10.7, 2.2, 23.94], [-11.23, 5.59, 23.86], [-6.83, 0.24, 24.58], [-9.98, 4.69, 24.93], [-7.55, 4.6, 25.76], [-7.58, 1.32, 25.9], [-9.23, 2.16, 26.25], [-6.31, 2.51, 26.72], [-10.47, 3.86, 26.57], [-4.89, 6.28, 7.05], [-1.33, 0.01, 7.53], [-3.76, 4.28, 8.03], [-2.12, 2.22, 8.67], [-2.38, 5.58, 8.63], [-3.83, 0.32, 9.25], [-1.62, 4.76, 10.21], [-4.83, 4.46, 10.43], [-4.68, 1.11, 10.77], [-0.52, 1.98, 10.79], [-3.42, 2.49, 11.57], [-1.71, 3.36, 11.63], [-1.92, 0.01, 11.99], [-4.55, 6.44, 12.24], [-0.82, 4.19, 13.11], [-4.96, 2.23, 13.74], [-5.36, 5.58, 13.74], [-0.82, 0.28, 14.38], [-4.54, 4.75, 15.26], [-1.92, 4.47, 15.5], [-1.72, 1.12, 15.85], [-3.44, 1.96, 15.89], [-0.51, 2.51, 16.67], [-4.65, 3.35, 16.72], [-4.85, 0.0, 17.06], [-1.6, 6.42, 17.31], [-3.75, 4.19, 18.19], [-2.03, 2.23, 18.82], [-2.43, 5.58, 18.82], [-3.75, 0.28, 19.45], [-1.6, 4.75, 20.33], [-4.85, 4.47, 20.58], [-4.65, 1.12, 20.93], [-0.51, 1.96, 20.97], [-3.42, 2.5, 21.72], [-1.7, 3.35, 21.8], [-1.88, 0.02, 22.13], [-4.54, 6.44, 22.44], [-0.74, 4.15, 23.23], [-4.96, 2.15, 23.89], [-5.33, 5.57, 23.94], [-0.8, 0.21, 24.55], [-4.58, 4.58, 25.37], [-2.02, 4.6, 25.47], [-1.54, 1.3, 25.86], [-3.21, 2.11, 25.81], [-0.53, 2.76, 26.7], [-4.53, 3.13, 26.74], [-16.61, 6.28, 7.05], [-13.06, 0.01, 7.53], [-15.49, 4.28, 8.03], [-13.85, 2.22, 8.67], [-14.11, 5.58, 8.63], [-15.56, 0.32, 9.25], [-13.35, 4.76, 10.21], [-16.55, 4.46, 10.43], [-16.4, 1.11, 10.77], [-12.24, 1.98, 10.79], [-15.15, 2.49, 11.57], [-13.44, 3.36, 11.63], [-13.65, 0.01, 11.99], [-16.28, 6.44, 12.24], [-12.54, 4.19, 13.11], [-16.68, 2.23, 13.74], [-17.09, 5.58, 13.74], [-12.54, 0.28, 14.38], [-16.26, 4.75, 15.26], [-13.64, 4.47, 15.5], [-13.44, 1.12, 15.85], [-15.17, 1.96, 15.89], [-12.23, 2.51, 16.67], [-16.37, 3.35, 16.72], [-16.57, 0.0, 17.06], [-13.33, 6.42, 17.31], [-15.48, 4.19, 18.19], [-13.75, 2.23, 18.82], [-14.16, 5.58, 18.82], [-15.48, 0.28, 19.45], [-13.33, 4.75, 20.33], [-16.57, 4.47, 20.58], [-16.37, 1.12, 20.93], [-12.23, 1.96, 20.97], [-15.14, 2.5, 21.74], [-13.42, 3.35, 21.81], [-13.63, 6.7, 22.11], [-16.28, 6.45, 22.38], [-12.55, 4.18, 23.3], [-16.56, 2.18, 23.96], [-17.03, 5.56, 23.9], [-12.66, 0.23, 24.6], [-16.02, 4.54, 25.12], [-13.58, 4.69, 25.69], [-13.34, 1.44, 25.85], [-15.01, 2.14, 26.37], [-11.98, 2.67, 26.41], [-16.39, 3.59, 26.77], [-10.69, 4.59, 48.09], [-10.7, 2.22, 48.95], [-8.5, 1.75, 47.58], [-8.5, 5.78, 47.39], [-12.89, 5.03, 44.86], [-12.9, 2.4, 44.97], [-10.7, 1.74, 43.66], [-10.7, 5.81, 43.66], [-10.7, 5.09, 41.12], [-10.7, 2.46, 41.12], [-8.5, 1.74, 39.85], [-8.5, 5.81, 39.84], [-12.9, 5.09, 37.3], [-12.89, 2.46, 37.3], [-10.7, 1.74, 36.03], [-10.7, 5.81, 36.03], [-10.7, 5.09, 33.49], [-10.7, 2.46, 33.49], [-8.51, 1.76, 32.23], [-8.5, 5.82, 32.28], [-12.96, 4.72, 29.74], [-12.72, 2.11, 29.62], [-10.62, 1.4, 27.86], [-10.74, 5.51, 28.33], [-15.09, 4.59, 48.09], [-15.09, 2.22, 48.95], [-12.89, 1.75, 47.58], [-12.89, 5.78, 47.39], [-17.29, 5.03, 44.86], [-17.29, 2.4, 44.97], [-15.09, 1.74, 43.66], [-15.09, 5.81, 43.66], [-15.09, 5.09, 41.12], [-15.09, 2.46, 41.12], [-12.89, 1.74, 39.85], [-12.9, 5.81, 39.84], [-17.29, 5.09, 37.3], [-17.29, 2.46, 37.3], [-15.09, 1.74, 36.03], [-15.09, 5.81, 36.03], [-15.09, 5.09, 33.49], [-15.09, 2.46, 33.49], [-12.89, 1.67, 32.21], [-12.9, 5.72, 32.18], [-17.43, 5.2, 29.76], [-16.96, 2.55, 29.88], [-14.99, 1.41, 28.49], [-15.17, 5.46, 28.39], [-1.9, 4.59, 48.09], [-1.9, 2.22, 48.95], [-17.29, 1.75, 47.58], [-17.29, 5.78, 47.39], [-4.1, 5.03, 44.86], [-4.1, 2.4, 44.97], [-1.9, 1.74, 43.66], [-1.9, 5.81, 43.66], [-1.9, 5.09, 41.12], [-1.9, 2.46, 41.12], [-17.29, 1.74, 39.85], [-17.29, 5.81, 39.84], [-4.1, 5.09, 37.3], [-4.1, 2.46, 37.3], [-1.9, 1.74, 36.03], [-1.9, 5.81, 36.03], [-1.9, 5.09, 33.49], [-1.9, 2.46, 33.49], [-17.29, 1.72, 32.33], [-17.3, 5.81, 32.28], [-4.06, 5.42, 29.65], [-3.98, 2.73, 29.48], [-1.55, 2.06, 28.61], [-1.85, 6.12, 28.35], [-6.3, 4.59, 48.09], [-6.3, 2.22, 48.95], [-4.1, 1.75, 47.58], [-4.1, 5.78, 47.39], [-8.5, 5.03, 44.86], [-8.5, 2.4, 44.97], [-6.3, 1.74, 43.66], [-6.3, 5.81, 43.66], [-6.3, 5.09, 41.12], [-6.3, 2.46, 41.12], [-4.1, 1.74, 39.85], [-4.1, 5.81, 39.84], [-8.5, 5.09, 37.3], [-8.5, 2.46, 37.3], [-6.3, 1.74, 36.03], [-6.3, 5.81, 36.03], [-6.3, 5.09, 33.49], [-6.3, 2.46, 33.49], [-4.09, 1.86, 32.13], [-4.09, 5.91, 32.23], [-8.48, 5.05, 29.79], [-8.76, 2.42, 29.71], [-6.44, 1.78, 28.81], [-6.37, 5.89, 28.48]], "relaxed_positions_A": [[-10.75, 6.28, 7.05], [-7.2, 0.01, 7.53], [-9.62, 4.28, 8.03], [-7.98, 2.22, 8.67], [-8.24, 5.58, 8.63], [-9.69, 0.32, 9.25], [-7.49, 4.76, 10.21], [-10.69, 4.46, 10.43], [-10.54, 1.11, 10.77], [-6.38, 1.98, 10.79], [-9.29, 2.49, 11.57], [-7.57, 3.36, 11.63], [-7.78, 0.01, 11.99], [-10.41, 6.44, 12.24], [-6.68, 4.19, 13.11], [-10.82, 2.23, 13.74], [-11.22, 5.58, 13.74], [-6.68, 0.28, 14.38], [-10.4, 4.75, 15.26], [-7.78, 4.47, 15.5], [-7.58, 1.12, 15.85], [-9.3, 1.96, 15.89], [-6.37, 2.51, 16.67], [-10.51, 3.35, 16.72], [-10.71, 0.0, 17.06], [-7.47, 6.42, 17.31], [-9.61, 4.19, 18.19], [-7.89, 2.23, 18.82], [-8.29, 5.58, 18.82], [-9.61, 0.28, 19.45], [-7.47, 4.75, 20.33], [-10.71, 4.47, 20.58], [-10.51, 1.12, 20.93], [-6.37, 1.96, 20.97], [-9.28, 2.5, 21.72], [-7.57, 3.35, 21.81], [-7.81, 6.66, 22.14], [-10.48, 6.47, 22.35], [-6.64, 4.19, 23.25], [-10.71, 2.21, 23.93], [-11.22, 5.6, 23.86], [-6.82, 0.25, 24.57], [-9.99, 4.68, 24.94], [-7.55, 4.61, 25.72], [-7.58, 1.33, 25.89], [-9.23, 2.16, 26.25], [-6.33, 2.52, 26.74], [-10.47, 3.84, 26.57], [-4.89, 6.28, 7.05], [-1.33, 0.01, 7.53], [-3.76, 4.28, 8.03], [-2.12, 2.22, 8.67], [-2.38, 5.58, 8.63], [-3.83, 0.32, 9.25], [-1.62, 4.76, 10.21], [-4.83, 4.46, 10.43], [-4.68, 1.11, 10.77], [-0.52, 1.98, 10.79], [-3.42, 2.49, 11.57], [-1.71, 3.36, 11.63], [-1.92, 0.01, 11.99], [-4.55, 6.44, 12.24], [-0.82, 4.19, 13.11], [-4.96, 2.23, 13.74], [-5.36, 5.58, 13.74], [-0.82, 0.28, 14.38], [-4.54, 4.75, 15.26], [-1.92, 4.47, 15.5], [-1.72, 1.12, 15.85], [-3.44, 1.96, 15.89], [-0.51, 2.51, 16.67], [-4.65, 3.35, 16.72], [-4.85, 0.0, 17.06], [-1.6, 6.42, 17.31], [-3.75, 4.19, 18.19], [-2.03, 2.23, 18.82], [-2.43, 5.58, 18.82], [-3.75, 0.28, 19.45], [-1.6, 4.75, 20.33], [-4.85, 4.47, 20.58], [-4.65, 1.12, 20.93], [-0.51, 1.96, 20.97], [-3.42, 2.5, 21.73], [-1.71, 3.35, 21.79], [-1.89, 0.01, 22.1], [-4.53, 6.45, 22.43], [-0.75, 4.15, 23.23], [-4.95, 2.16, 23.87], [-5.32, 5.58, 23.93], [-0.81, 0.21, 24.53], [-4.58, 4.56, 25.36], [-2.02, 4.6, 25.47], [-1.53, 1.3, 25.85], [-3.2, 2.12, 25.86], [-0.53, 2.77, 26.72], [-4.55, 3.14, 26.73], [-16.61, 6.28, 7.05], [-13.06, 0.01, 7.53], [-15.49, 4.28, 8.03], [-13.85, 2.22, 8.67], [-14.11, 5.58, 8.63], [-15.56, 0.32, 9.25], [-13.35, 4.76, 10.21], [-16.55, 4.46, 10.43], [-16.4, 1.11, 10.77], [-12.24, 1.98, 10.79], [-15.15, 2.49, 11.57], [-13.44, 3.36, 11.63], [-13.65, 0.01, 11.99], [-16.28, 6.44, 12.24], [-12.54, 4.19, 13.11], [-16.68, 2.23, 13.74], [-17.09, 5.58, 13.74], [-12.54, 0.28, 14.38], [-16.26, 4.75, 15.26], [-13.64, 4.47, 15.5], [-13.44, 1.12, 15.85], [-15.17, 1.96, 15.89], [-12.23, 2.51, 16.67], [-16.37, 3.35, 16.72], [-16.57, 0.0, 17.06], [-13.33, 6.42, 17.31], [-15.48, 4.19, 18.19], [-13.75, 2.23, 18.82], [-14.16, 5.58, 18.82], [-15.48, 0.28, 19.45], [-13.33, 4.75, 20.33], [-16.57, 4.47, 20.58], [-16.37, 1.12, 20.93], [-12.23, 1.96, 20.97], [-15.15, 2.5, 21.75], [-13.42, 3.35, 21.81], [-13.63, 6.7, 22.1], [-16.27, 6.45, 22.38], [-12.54, 4.18, 23.29], [-16.57, 2.19, 23.93], [-17.03, 5.56, 23.9], [-12.67, 0.23, 24.6], [-16.04, 4.53, 25.12], [-13.59, 4.67, 25.66], [-13.34, 1.44, 25.85], [-15.01, 2.14, 26.38], [-11.99, 2.66, 26.42], [-16.4, 3.59, 26.77], [-10.7, 4.58, 48.11], [-10.71, 2.22, 48.97], [-8.51, 1.74, 47.6], [-8.5, 5.77, 47.41], [-12.9, 5.02, 44.87], [-12.9, 2.39, 44.99], [-10.7, 1.73, 43.68], [-10.71, 5.8, 43.67], [-10.71, 5.08, 41.13], [-10.7, 2.45, 41.13], [-8.51, 1.73, 39.86], [-8.51, 5.8, 39.86], [-12.9, 5.08, 37.32], [-12.9, 2.45, 37.32], [-10.7, 1.73, 36.05], [-10.71, 5.8, 36.05], [-10.71, 5.08, 33.51], [-10.7, 2.45, 33.51], [-8.52, 1.75, 32.24], [-8.51, 5.82, 32.29], [-12.97, 4.74, 29.73], [-12.74, 2.12, 29.64], [-10.64, 1.39, 27.86], [-10.76, 5.5, 28.34], [-15.1, 4.58, 48.11], [-15.1, 2.22, 48.97], [-12.9, 1.74, 47.6], [-12.9, 5.77, 47.41], [-17.3, 5.02, 44.87], [-17.3, 2.39, 44.99], [-15.1, 1.73, 43.68], [-15.1, 5.8, 43.67], [-15.1, 5.08, 41.13], [-15.1, 2.45, 41.13], [-12.9, 1.73, 39.86], [-12.9, 5.8, 39.86], [-17.3, 5.08, 37.32], [-17.3, 2.45, 37.32], [-15.1, 1.73, 36.05], [-15.1, 5.8, 36.05], [-15.1, 5.08, 33.51], [-15.1, 2.45, 33.51], [-12.9, 1.67, 32.21], [-12.91, 5.71, 32.2], [-17.42, 5.19, 29.76], [-17.0, 2.53, 29.89], [-15.01, 1.42, 28.48], [-15.18, 5.46, 28.38], [-1.91, 4.58, 48.11], [-1.91, 2.22, 48.97], [-17.3, 1.74, 47.6], [-17.3, 5.77, 47.41], [-4.11, 5.02, 44.87], [-4.11, 2.39, 44.99], [-1.91, 1.73, 43.68], [-1.91, 5.8, 43.67], [-1.91, 5.08, 41.13], [-1.91, 2.45, 41.13], [-17.3, 1.73, 39.86], [-17.3, 5.8, 39.86], [-4.11, 5.08, 37.32], [-4.11, 2.45, 37.32], [-1.91, 1.73, 36.05], [-1.91, 5.8, 36.05], [-1.91, 5.08, 33.51], [-1.91, 2.45, 33.51], [-17.3, 1.71, 32.33], [-17.31, 5.8, 32.3], [-4.07, 5.4, 29.65], [-4.0, 2.71, 29.55], [-1.6, 2.05, 28.59], [-1.86, 6.1, 28.38], [-6.3, 4.58, 48.11], [-6.31, 2.22, 48.97], [-4.11, 1.74, 47.6], [-4.11, 5.77, 47.41], [-8.51, 5.02, 44.87], [-8.51, 2.39, 44.99], [-6.31, 1.73, 43.68], [-6.31, 5.8, 43.67], [-6.31, 5.08, 41.13], [-6.31, 2.45, 41.13], [-4.11, 1.73, 39.86], [-4.11, 5.8, 39.86], [-8.51, 5.08, 37.32], [-8.51, 2.45, 37.32], [-6.31, 1.73, 36.05], [-6.31, 5.8, 36.05], [-6.31, 5.08, 33.51], [-6.31, 2.45, 33.51], [-4.1, 1.84, 32.15], [-4.1, 5.89, 32.25], [-8.49, 5.05, 29.78], [-8.78, 2.42, 29.74], [-6.45, 1.78, 28.81], [-6.38, 5.89, 28.48]], "largest_force_eV_per_A": 0.079}, "run_times": ["structure search with the learned potential PET-MAD and D3 (240 atoms): 620 s on 16 vCPUs (Intel Xeon).", "r²SCAN+rVV10 potentials and edges of a bulk crystal in our DFT code, 2 runs (4 to 12 atoms): 6 to 10 s each on 16 vCPUs (AMD EPYC, Intel Xeon).", "HSE06 band edges of a bulk crystal in our DFT code, 2 runs (4 to 12 atoms): 13 to 26 s each on 16 vCPUs (AMD EPYC, Intel Xeon).", "r²SCAN+rVV10 relaxation of a slab in our DFT code, 3 runs (240 atoms): 1,220 to 2,392 s each on 60 vCPUs (Intel Xeon).", "r²SCAN+rVV10 single point of a slab in our DFT code, 3 runs (240 atoms): 318 to 549 s each on 60 vCPUs (AMD EPYC, Intel Xeon).", "r²SCAN+rVV10 relaxation of a slab in our DFT code, 4 runs (96 to 144 atoms): 267 to 987 s each on 16 vCPUs (Intel Xeon).", "r²SCAN+rVV10 single point of a slab in our DFT code, 4 runs (96 to 144 atoms): 159 to 289 s each on 16 vCPUs (Intel Xeon)."]}